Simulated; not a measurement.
{"formula": "FrPdAtO6", "space_group": "P312", "property": "Bader charges", "method": {"name": "r²SCAN, with Bader's analysis of the density", "program": "our DFT code", "known_error": "In our tests on over 100 crystals, our DFT code's and VASP's mean charges of an element differed by 0.01 e in the median, and by about 0.3 e at most, in perchlorates, where our DFT code's match a calculation with all the electrons."}, "notes": ["A Bader charge is not an oxidation state: in a salt it's usually smaller, and in an alloy it also counts how the atoms share the space.", "Our own script averages the atoms' charges, and gives any maximum of the density on a bond between two like atoms of a non-metal or metalloid to those atoms.", "The values leave out spin–orbit coupling.", "The remaining notes are on the crystal's structure and ground state.", "Nearly all the compounds of At and Fr from which the hull is built are copies of like elements' compounds, so a missing competing phase is likelier than usual.", "Spin–orbit coupling, left out unless a result names it, is strong in At. In our r²SCAN tests it raised four astatides' formation energies by 0.2 eV per At atom, lowered KAtF₄'s by as much, and narrowed the astatides' gaps by up to 0.9 eV.", "In our tests on compounds of Rh, Ir, Pd, Pt or Au with oxygen or a halogen, the gap in r²SCAN was typically 30 to 50% narrower than HSE06's, which may itself be too wide."], "values": {"mean_charges_e": {"Fr": 0.95, "Pd": 1.55, "At": 3.16, "O": -0.94}, "mean_basin_volumes_Å3": {"Fr": 41.8, "Pd": 10.9, "At": 12.2, "O": 15.9}}, "structure": {"cell": {"a": 5.296, "c": 7.032}, "sites": [["Fr", "1a", 0, 0, 0], ["Pd", "1d", "1/3", "2/3", 0.5], ["At", "1f", "2/3", "1/3", 0.5], ["O", "6l", 0.0048, 0.3731, 0.6584]], "relaxed_in": "r²SCAN", "starting_structure": "a guess, made by putting other elements into another crystal's structure, with its cell estimated from like compounds, by learned potentials and a fit to DFT's volumes"}, "ground_state": {"method": "r²SCAN", "program": "our DFT code", "energy_above_hull_meV_per_atom": 94, "magnetic_order": "none"}, "notes_on_the_results": {"notes": ["The basins leave out 6% of the cell, where the density is under 0.001 electrons per bohr³."]}, "run_times": {"this_property": ["Our DFT code, r²SCAN single point with Bader charges (9 atoms, 294 k-points): 12 s on 4 vCPUs (AMD EPYC)."]}}